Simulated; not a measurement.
{"material": "Fd-3m LaPt₂(110) on R-3c LaAlO₃(10-14)", "family": "metals on semiconductors and insulators", "design": {"substrate": "LaAlO3", "film": "LaPt2", "fit": 1}, "method": "One abrupt interface between two stoichiometric slabs in vacuum, at 0 K, with the film strained to the substrate. Indices are on the axes of each space group's standard setting. Each crystal was relaxed beforehand in r²SCAN+rVV10 in VASP. The learned potential PET-MAD ranked its faces and endings, and with D3 chose the arrangement, and but for magnetic metals and some other magnets set the film's thinning and inner displacements and each slab's far face, which DFT holds as they are. r²SCAN+rVV10 in our DFT code (PAW, 480 eV, dipole correction) relaxed up to 6 Å on each side of the interface, and the same atoms of each slab alone, for up to three pairs of endings. The values are those of the pair with the highest work of separation less the cost of its two cuts, which is the potential's less what the bare slabs gain in DFT. Band edges are those of the unstrained bulk crystals in HSE06, plus any spin–orbit shift from r²SCAN in VASP, lined up by the atoms' potentials in each slab's middle, and followed to the interface along any field there.", "check_against_measurements": {"summary": "The barriers were compared with published measurements on 249 pairs, whatever face was measured and with a pair's two barriers related by its measured gap, and were 0.45 eV off for electrons and 0.53 for holes (root mean square), with the largest misses on wide gaps. Their differences between two substrates under one metal beat predicting none, though for electrons only narrowly without the gaps of over 5 eV, but those between two metals on one substrate didn't: they were 0.44 eV off against 0.38, though 70% of those measured at 0.2 eV or more had the right sign. The works were compared with those of 62 pairs, mostly from liquid drops on ceramics or glass and then raised by 28% (the median by which the solid metals' calculated surface energies exceed their liquids' measured surface tensions), and were 0.76 J/m² too high on average, most of all on nitrides, SiC and diamond, and their differences were worse than predicting none (1.04 against 0.54 J/m²). The dipole is unchecked. Where two metals' barriers were calculated to differ by 0.65 eV or more, the measured difference was typically a third of that, so a ranking of metals is the calculation's, and may not hold in real contacts. The 25 electron barriers that were calculated at 0.6 eV or less, with 1.5 eV or more for holes, were 0.5 eV too low on average. About a fifth of the library was added after this comparison: most of its magnets, ordered alloys and semimetals, every crystal of over 24 atoms, and those with Pr, Nd or a noble gas. Eleven electron barriers with those metals, seven of them Cr's, were then 0.77 eV off, or 0.43 without Cr on BN, which was 2.2 eV too low. Three more were stopped unfinished.", "properties": {"electron barrier": {"bar": "missed, with an error in a change of substrate of 0.63 eV, against a bar of 0.40 and 1.31 for predicting no change", "least_change_taken_as_resolved": "0.65 eV"}, "hole barrier": {"bar": "missed, with an error in a change of substrate of 0.80 eV, against a bar of 0.40 and 1.71 for predicting no change", "least_change_taken_as_resolved": "0.8 eV"}}, "failed": {"a barrier's change between two metals on one substrate": "an error of 0.44 eV, against a bar of 0.40 and 0.38 for predicting no change", "work of separation": "an error in a change of 1.04 J/m², against a bar of 0.45 and 0.54 for predicting no change"}}, "known_limit": "Against measurements of liquid metals on crystals with a gap, this method's works of separation did worse than predicting no change. They are those of ideal, clean faces, and can be many times the measured ones, above all on diamond, SiC and nitrides.", "warnings": ["Nothing tests how far the two crystals would react in time, or whether this interface could be grown. Other faces, endings or oxygen contents can give very different values."], "caution": "Some of these results are doubtful; see the notes after them.", "substrate": {"formula": "LaAlO3", "space_group": "R-3c", "lattice_lengths_A": [5.35, 5.35, 13.066], "face": "(10-14)", "cells_in_the_ending": 1, "outer_planes_before_relaxing": "O₂, La₂Al₂O₂ at 1.3 Å, O₄ at 2.6 Å (the cut goes through a plane of O₄, and leaves it partly filled, with O₂)", "on_the_relaxed_bare_face": "each element's outermost atom lies at a depth of 0.0 Å for O, 0.9 Å for La and 1.1 Å for Al", "hse06_gap_eV": 5.24, "r2scan_rvv10_gap_without_spin_orbit_coupling_eV": 4.34, "spin_orbit_coupling_included": true, "bare_ionisation_energy_eV": 7.54, "bare_electron_affinity_eV": 2.3}, "film": {"formula": "LaPt2", "space_group": "Fd-3m", "lattice_lengths_A": [7.801, 7.801, 7.801], "face": "(110)", "cells_in_the_ending": 1, "outer_planes_before_relaxing": "Pt₂, La₂Pt₂ at 1.4 Å, Pt₂ at 2.8 Å", "on_the_relaxed_bare_face": "each element's outermost atom lies at a depth of 0.0 Å for La and 0.6 Å for Pt", "note": "The lattice lengths are the unstrained crystal's, and the bare levels the strained film's.", "bare_work_function_eV": 3.1}, "fit": "1 cell of LaPt₂(110) on 1 of LaAlO₃(10-14), with [1-10] along [1-210], in 40.4 Å² and 100 atoms; the film is strained by −3.0% and −3.1% in the plane and +3.8% along its normal", "values": {"electron_barrier_eV": 2.39, "hole_barrier_eV": 2.86, "work_of_separation_J_per_m2": 1.81, "shortest_distance_across_A": 2.27, "interface_dipole_eV": -1.59}, "standard_errors": {}, "definitions": {"electron_barrier_eV": "The substrate's conduction edge less the Fermi level.", "hole_barrier_eV": "The Fermi level less the substrate's valence edge.", "work_of_separation_J_per_m2": "The energy to part the interface into two relaxed slabs, with the film still strained.", "shortest_distance_across_A": "The shortest distance between an atom of the substrate and one of the film.", "interface_dipole_eV": "How far joining raises the film's levels against the substrate's, from where a common vacuum level puts them."}, "search": ["the learned potential PET-MAD, with D3's dispersion, relaxed 96 placings of 9 pairs of endings, and has a work of separation of 2.05 J/m² for this one", "LaAlO₃ ends, before relaxing and in one cell of its face, in O₂, La₂Al₂O₂ at 1.3 Å, O₄ at 2.6 Å (the cut goes through a plane of O₄, and leaves it partly filled, with O₂)", "LaPt₂ ends, before relaxing and in one cell of its face, in Pt₂, La₂Pt₂ at 1.4 Å, Pt₂ at 2.8 Å"], "other_endings": ["in the same DFT with LaPt₂ ending in Pt, La₂Pt₂ at 1.4 Å, Pt₂ at 2.8 Å (the cut goes through a plane of Pt₂, and leaves it partly filled, with Pt), which ranks 0.06 J/m² behind: electron barrier 1.65 eV, hole barrier 3.59 eV, dipole −0.49 eV and work of separation 1.75 J/m², with a bare work function of 3.46 eV for LaPt₂ and La–O nearest across (its joined cell's furthest atom, of La, moved 0.54 Å)", "in the same DFT with LaAlO₃ ending in O₂, La₂Al₂O₂ at 1.4 Å, O₄ at 2.7 Å (the cut goes through a plane of O₄, and leaves it partly filled, with O₂), which ranks 0.07 J/m² behind: electron barrier 2.36 eV, hole barrier 2.88 eV, dipole −1.68 eV and work of separation 1.85 J/m², with a bare ionisation energy of 7.66 eV for LaAlO₃ and La–O nearest across (its joined cell's furthest atom, of La, moved 0.59 Å; less sure, for a rearranged bare slab)"], "bonding": "shortest distance across 2.27 Å (La–O, the film's atom first); contacts within 1.17 times their covalent radii and 0.7 Å of both atoms' shortest: La–O 4.9 per nm² at 2.27 Å, Pt–Al 4.9 per nm² at 2.90 Å, Pt–La 12.4 per nm² at 3.36–3.87 Å", "structure": {"cell_A": [[5.35, 0.0, 0.0], [0.0, 7.558, 0.0], [0.0, 0.0, 46.08]], "symbols": "O O La La Al Al O O O O O O La La Al Al O O O O O O La La Al Al O O O O O O La La Al Al O O O O O O La La Al Al O O O O O O La La Al Al O O O O O O La La Al Al O O O O La La Pt Pt Pt Pt La La Pt Pt Pt Pt La La Pt Pt Pt Pt La La Pt Pt Pt Pt La La Pt Pt Pt Pt", "substrate_atoms": 70, "positions_from_the_learned_potential_A": [[1.68, 3.75, 6.76], [3.67, 7.53, 6.76], [2.67, 1.84, 7.71], [2.68, 5.62, 7.71], [5.14, 7.52, 7.85], [0.21, 3.74, 7.85], [0.04, 1.84, 7.73], [5.31, 5.63, 7.73], [3.91, 3.7, 8.86], [1.44, 7.48, 8.87], [4.16, 0.0, 9.36], [1.19, 3.78, 9.36], [5.34, 5.63, 10.46], [0.01, 1.85, 10.46], [2.68, 3.74, 10.44], [2.67, 7.52, 10.44], [2.75, 5.63, 10.44], [2.6, 1.85, 10.44], [1.22, 7.45, 11.66], [4.13, 3.67, 11.66], [1.47, 3.82, 11.93], [3.88, 0.04, 11.92], [2.67, 1.86, 13.12], [2.67, 5.64, 13.12], [5.35, 7.53, 13.12], [5.35, 3.75, 13.12], [0.15, 1.86, 13.12], [5.2, 5.64, 13.12], [3.94, 3.65, 14.38], [1.41, 7.43, 14.38], [4.09, 0.08, 14.53], [1.26, 3.86, 14.53], [5.35, 5.65, 15.79], [5.35, 1.87, 15.79], [2.67, 3.76, 15.79], [2.67, 7.54, 15.79], [2.83, 5.65, 15.79], [2.52, 1.87, 15.79], [1.26, 7.43, 17.05], [4.09, 3.65, 17.05], [1.41, 3.87, 17.2], [3.94, 0.09, 17.2], [2.67, 1.88, 18.46], [2.67, 5.65, 18.46], [5.35, 7.54, 18.46], [5.35, 3.76, 18.46], [0.15, 1.88, 18.46], [5.2, 5.65, 18.46], [3.9, 3.68, 19.67], [1.45, 7.48, 19.67], [4.11, 0.07, 19.91], [1.23, 3.83, 19.91], [5.35, 5.67, 21.14], [0.0, 1.89, 21.11], [2.69, 3.79, 21.12], [2.66, 7.53, 21.12], [2.76, 5.66, 21.09], [2.6, 1.88, 21.15], [1.19, 7.48, 22.27], [4.17, 3.76, 22.27], [1.49, 3.86, 22.65], [3.86, 7.54, 22.65], [2.67, 1.89, 23.71], [2.68, 5.67, 23.92], [0.05, 7.56, 23.76], [5.3, 3.77, 23.77], [0.04, 1.89, 23.63], [5.3, 5.66, 23.79], [3.8, 3.71, 24.85], [1.54, 0.03, 24.86], [1.34, 0.71, 39.31], [4.01, 3.08, 39.32], [0.0, 5.67, 38.69], [2.68, 5.66, 38.69], [4.01, 0.33, 38.03], [1.34, 3.44, 38.02], [4.02, 4.6, 36.17], [1.34, 6.72, 36.17], [2.68, 1.89, 36.27], [0.0, 1.88, 36.27], [1.34, 3.76, 34.78], [4.01, 0.0, 34.79], [1.34, 0.9, 33.36], [4.01, 2.86, 33.36], [5.35, 5.66, 33.36], [2.68, 5.66, 33.36], [4.01, 7.55, 31.93], [1.33, 3.77, 31.93], [4.0, 4.6, 30.41], [1.32, 6.73, 30.4], [2.66, 1.88, 30.54], [5.34, 1.89, 30.52], [1.35, 3.71, 29.11], [3.99, 0.05, 29.11], [1.32, 0.72, 27.01], [4.02, 3.05, 27.01], [5.34, 5.66, 27.85], [2.67, 5.66, 27.79], [4.04, 0.07, 26.31], [1.3, 3.72, 26.31]], "relaxed_positions_A": [[1.68, 3.75, 6.76], [3.67, 7.53, 6.76], [2.67, 1.84, 7.71], [2.68, 5.62, 7.71], [5.14, 7.52, 7.85], [0.21, 3.74, 7.85], [0.04, 1.84, 7.73], [5.31, 5.63, 7.73], [3.91, 3.7, 8.86], [1.44, 7.48, 8.87], [4.16, 0.0, 9.36], [1.19, 3.78, 9.36], [5.34, 5.63, 10.46], [0.01, 1.85, 10.46], [2.68, 3.74, 10.44], [2.67, 7.52, 10.44], [2.75, 5.63, 10.44], [2.6, 1.85, 10.44], [1.22, 7.45, 11.66], [4.13, 3.67, 11.66], [1.47, 3.82, 11.93], [3.88, 0.04, 11.92], [2.67, 1.86, 13.12], [2.67, 5.64, 13.12], [5.35, 7.53, 13.12], [5.35, 3.75, 13.12], [0.15, 1.86, 13.12], [5.2, 5.64, 13.12], [3.94, 3.65, 14.38], [1.41, 7.43, 14.38], [4.09, 0.08, 14.53], [1.26, 3.86, 14.53], [5.35, 5.65, 15.79], [5.35, 1.87, 15.79], [2.67, 3.76, 15.79], [2.67, 7.54, 15.79], [2.83, 5.65, 15.79], [2.52, 1.87, 15.79], [1.26, 7.43, 17.05], [4.09, 3.65, 17.05], [1.41, 3.87, 17.2], [3.94, 0.09, 17.2], [2.67, 1.88, 18.46], [2.67, 5.65, 18.46], [5.35, 7.54, 18.46], [5.35, 3.76, 18.46], [0.15, 1.88, 18.46], [5.2, 5.65, 18.46], [3.9, 3.67, 19.68], [1.45, 7.48, 19.68], [4.12, 0.08, 19.92], [1.23, 3.84, 19.92], [5.35, 5.67, 21.15], [0.0, 1.89, 21.11], [2.69, 3.79, 21.14], [2.66, 7.53, 21.14], [2.76, 5.66, 21.11], [2.59, 1.88, 21.17], [1.2, 7.48, 22.3], [4.16, 3.76, 22.29], [1.5, 3.87, 22.68], [3.86, 7.54, 22.68], [2.67, 1.89, 23.74], [2.69, 5.67, 23.92], [0.07, 7.56, 23.77], [5.28, 3.77, 23.77], [0.05, 1.89, 23.64], [5.3, 5.67, 23.82], [3.83, 3.7, 24.91], [1.52, 0.04, 24.92], [1.34, 0.71, 39.31], [4.02, 3.08, 39.32], [0.01, 5.67, 38.69], [2.68, 5.66, 38.69], [4.01, 0.34, 38.03], [1.34, 3.45, 38.03], [4.02, 4.61, 36.18], [1.34, 6.72, 36.18], [2.68, 1.89, 36.27], [0.01, 1.88, 36.27], [1.34, 3.77, 34.78], [4.02, 0.01, 34.79], [1.34, 0.91, 33.36], [4.01, 2.86, 33.36], [5.35, 5.67, 33.36], [2.68, 5.66, 33.36], [4.01, 7.56, 31.93], [1.34, 3.77, 31.94], [4.02, 4.61, 30.44], [1.33, 6.72, 30.44], [2.67, 1.89, 30.53], [5.35, 1.89, 30.52], [1.36, 3.76, 29.15], [4.0, 0.01, 29.15], [1.32, 0.74, 27.06], [4.03, 3.04, 27.07], [5.35, 5.67, 27.83], [2.68, 5.67, 27.79], [4.04, 0.04, 26.32], [1.32, 3.75, 26.32]], "largest_force_eV_per_A": 0.014}, "notes_on_the_results": {"warnings": ["LaAlO₃'s bare levels, and so the dipole, are those of its partly filled plane, and may be far from a real surface's. So may the line-up, where the crystals hardly bond.", "Alone, the slab of LaPt₂ has rearranged, moving an atom of La by 1.9 Å. Its bare levels are that slab's, and the work is measured against it."]}, "run_times": ["structure search with the learned potential PET-MAD and D3 (100 atoms): 475 s on 16 vCPUs (AMD EPYC).", "r²SCAN+rVV10 potentials and edges of a bulk crystal in our DFT code (10 atoms): 9 s on 16 vCPUs (Intel Xeon).", "HSE06 band edges of a bulk crystal in our DFT code (10 atoms): 6 s on 16 vCPUs (AMD EPYC).", "r²SCAN+rVV10 relaxation of a slab in our DFT code, 6 runs (30 to 100 atoms): 60 to 327 s each on 16 vCPUs (AMD EPYC, Intel Xeon).", "r²SCAN+rVV10 single point of a slab in our DFT code, 3 runs (30 to 100 atoms): 83 to 831 s each on 16 vCPUs (AMD EPYC, Intel Xeon).", "r²SCAN+rVV10 single point of a slab in our DFT code, 4 runs (30 to 100 atoms): 45 to 208 s each on 16 vCPUs (AMD EPYC, Intel Xeon).", "r²SCAN+rVV10 relaxation of a slab in our DFT code (30 atoms): 139 s on 16 vCPUs (AMD EPYC)."]}